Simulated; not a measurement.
{"material": "I4/mmm NbPd₃(112) on P6₃mc AlN(11-20)", "family": "metals on semiconductors and insulators", "design": {"substrate": "AlN", "film": "NbPd3", "fit": 1}, "method": "One abrupt interface between two stoichiometric slabs in vacuum, at 0 K, with the film strained to the substrate. Indices are on the axes of each space group's standard setting. Each crystal was relaxed beforehand in r²SCAN+rVV10 in VASP. The learned potential PET-MAD ranked its faces and endings, and with D3 chose the arrangement, and but for magnetic metals and some other magnets set the film's thinning and inner displacements and each slab's far face, which DFT holds as they are. r²SCAN+rVV10 in our DFT code (PAW, 480 eV, dipole correction) relaxed up to 6 Å on each side of the interface, and the same atoms of each slab alone, for up to three pairs of endings. The values are those of the pair with the highest work of separation less the cost of its two cuts, which is the potential's less what the bare slabs gain in DFT. Band edges are those of the unstrained bulk crystals in HSE06, plus any spin–orbit shift from r²SCAN in VASP, lined up by the atoms' potentials in each slab's middle, and followed to the interface along any field there.", "check_against_measurements": {"summary": "The barriers were compared with published measurements on 249 pairs, whatever face was measured and with a pair's two barriers related by its measured gap, and were 0.45 eV off for electrons and 0.53 for holes (root mean square), with the largest misses on wide gaps. Their differences between two substrates under one metal beat predicting none, though for electrons only narrowly without the gaps of over 5 eV, but those between two metals on one substrate didn't: they were 0.44 eV off against 0.38, though 70% of those measured at 0.2 eV or more had the right sign. The works were compared with those of 62 pairs, mostly from liquid drops on ceramics or glass and then raised by 28% (the median by which the solid metals' calculated surface energies exceed their liquids' measured surface tensions), and were 0.76 J/m² too high on average, most of all on nitrides, SiC and diamond, and their differences were worse than predicting none (1.04 against 0.54 J/m²). The dipole is unchecked. Where two metals' barriers were calculated to differ by 0.65 eV or more, the measured difference was typically a third of that, so a ranking of metals is the calculation's, and may not hold in real contacts. The 25 electron barriers that were calculated at 0.6 eV or less, with 1.5 eV or more for holes, were 0.5 eV too low on average. About a fifth of the library was added after this comparison: most of its magnets, ordered alloys and semimetals, every crystal of over 24 atoms, and those with Pr, Nd or a noble gas. Eleven electron barriers with those metals, seven of them Cr's, were then 0.77 eV off, or 0.43 without Cr on BN, which was 2.2 eV too low. Three more were stopped unfinished.", "properties": {"electron barrier": {"bar": "missed, with an error in a change of substrate of 0.63 eV, against a bar of 0.40 and 1.31 for predicting no change", "least_change_taken_as_resolved": "0.65 eV"}, "hole barrier": {"bar": "missed, with an error in a change of substrate of 0.80 eV, against a bar of 0.40 and 1.71 for predicting no change", "least_change_taken_as_resolved": "0.8 eV"}}, "failed": {"a barrier's change between two metals on one substrate": "an error of 0.44 eV, against a bar of 0.40 and 0.38 for predicting no change", "work of separation": "an error in a change of 1.04 J/m², against a bar of 0.45 and 0.54 for predicting no change"}}, "known_limit": "Against measurements of liquid metals on crystals with a gap, this method's works of separation did worse than predicting no change. They are those of ideal, clean faces, and can be many times the measured ones, above all on diamond, SiC and nitrides.", "warnings": ["Nothing tests how far the two crystals would react in time, or whether this interface could be grown. Other faces, endings or oxygen contents can give very different values."], "substrate": {"formula": "AlN", "space_group": "P6_3mc", "lattice_lengths_A": [3.102, 3.102, 4.972], "face": "(11-20)", "cells_in_the_ending": 1, "outer_planes_before_relaxing": "Al₂N₂, Al₂N₂ at 1.6 Å", "on_the_relaxed_bare_face": "each element's outermost atom lies at a depth of 0.0 Å for N and 0.2 Å for Al", "hse06_gap_eV": 5.64, "r2scan_rvv10_gap_without_spin_orbit_coupling_eV": 4.88, "spin_orbit_coupling_included": false, "bare_ionisation_energy_eV": 6.85, "bare_electron_affinity_eV": 1.2}, "film": {"formula": "NbPd3", "space_group": "I4/mmm", "lattice_lengths_A": [3.896, 3.896, 7.995], "face": "(112)", "cells_in_the_ending": 1, "outer_planes_before_relaxing": "NbPd₃, NbPd₃ at 2.3 Å", "on_the_relaxed_bare_face": "each element's outermost atom lies at a depth of 0.0 Å for Pd and 0.3 Å for Nb", "note": "The lattice lengths are the unstrained crystal's, and the bare levels the strained film's.", "bare_work_function_eV": 4.94}, "fit": "1 cell of NbPd₃(112) on 1 of AlN(11-20), with [11-1] along [0001], in 26.7 Å² and 72 atoms; the film is strained by +2.4% and −2.5% in the plane and +0.2% along its normal", "values": {"electron_barrier_eV": 2.84, "hole_barrier_eV": 2.8, "work_of_separation_J_per_m2": 2.93, "shortest_distance_across_A": 2.01, "interface_dipole_eV": 0.9}, "standard_errors": {}, "definitions": {"electron_barrier_eV": "The substrate's conduction edge less the Fermi level.", "hole_barrier_eV": "The Fermi level less the substrate's valence edge.", "work_of_separation_J_per_m2": "The energy to part the interface into two relaxed slabs, with the film still strained.", "shortest_distance_across_A": "The shortest distance between an atom of the substrate and one of the film.", "interface_dipole_eV": "How far joining raises the film's levels against the substrate's, from where a common vacuum level puts them."}, "search": ["the learned potential PET-MAD, with D3's dispersion, relaxed 32 placings, and has a work of separation of 2.96 J/m² for this one", "AlN ends, before relaxing and in one cell of its face, in Al₂N₂, Al₂N₂ at 1.6 Å", "NbPd₃ ends, before relaxing and in one cell of its face, in NbPd₃, NbPd₃ at 2.3 Å"], "other_endings": [], "bonding": "shortest distance across 2.01 Å (Nb–N, the film's atom first); contacts within 1.17 times their covalent radii and 0.7 Å of both atoms' shortest: Nb–N 3.7 per nm² at 2.01 Å, Pd–N 3.7 per nm² at 2.24 Å, Pd–Al 15.0 per nm² at 2.47–2.83 Å", "structure": {"cell_A": [[4.972, 0.0, 0.0], [0.0, 5.372, 0.0], [0.0, 0.0, 44.8]], "symbols": "Al Al N N Al Al N N Al Al N N Al Al N N Al Al N N Al Al N N Al Al N N Al Al N N Al Al N N Al Al N N Al Al N N Al Al N N Nb Pd Pd Pd Nb Pd Pd Pd Nb Pd Pd Pd Nb Pd Pd Pd Nb Pd Pd Pd Nb Pd Pd Pd", "substrate_atoms": 48, "positions_from_the_learned_potential_A": [[4.87, 0.73, 7.32], [2.38, 4.64, 7.32], [3.11, 0.9, 7.15], [0.62, 4.48, 7.15], [0.0, 3.57, 8.63], [2.49, 1.8, 8.63], [3.08, 3.58, 8.67], [0.59, 1.79, 8.67], [4.96, 0.89, 10.24], [2.48, 4.48, 10.24], [3.06, 0.91, 10.22], [0.58, 4.47, 10.22], [4.96, 3.58, 11.78], [2.48, 1.79, 11.78], [3.07, 3.58, 11.78], [0.58, 1.79, 11.78], [4.96, 0.9, 13.32], [2.48, 4.48, 13.32], [3.07, 0.9, 13.32], [0.58, 4.48, 13.32], [4.96, 3.58, 14.88], [2.48, 1.79, 14.88], [3.07, 3.58, 14.88], [0.58, 1.79, 14.88], [4.96, 0.9, 16.43], [2.48, 4.48, 16.43], [3.07, 0.9, 16.43], [0.58, 4.48, 16.43], [4.96, 3.58, 17.98], [2.48, 1.79, 17.98], [3.07, 3.58, 17.98], [0.58, 1.79, 17.98], [4.96, 0.89, 19.52], [2.48, 4.48, 19.52], [3.07, 0.89, 19.53], [0.58, 4.48, 19.53], [4.95, 3.58, 21.06], [2.48, 1.79, 21.05], [3.06, 3.57, 21.07], [0.58, 1.79, 21.09], [4.96, 0.88, 22.61], [2.46, 4.46, 22.62], [3.08, 0.85, 22.6], [0.59, 4.49, 22.62], [4.91, 3.61, 24.11], [2.52, 1.76, 24.1], [3.1, 3.49, 24.04], [0.61, 1.8, 24.17], [2.72, 4.4, 37.41], [2.69, 1.72, 37.65], [0.17, 0.38, 37.56], [0.17, 3.06, 37.57], [4.25, 1.72, 35.4], [4.29, 4.4, 35.32], [1.78, 3.06, 35.31], [1.78, 0.37, 35.31], [0.87, 4.4, 33.06], [0.87, 1.72, 33.06], [3.36, 0.38, 33.06], [3.36, 3.06, 33.06], [2.43, 1.72, 30.82], [2.42, 4.4, 30.82], [4.9, 3.06, 30.8], [4.9, 0.38, 30.8], [4.01, 4.39, 28.57], [3.97, 1.73, 28.49], [1.51, 0.37, 28.58], [1.52, 3.04, 28.56], [0.55, 1.63, 26.16], [0.61, 4.4, 26.35], [3.07, 3.12, 26.26], [3.06, 0.41, 26.25]], "relaxed_positions_A": [[4.87, 0.73, 7.32], [2.38, 4.64, 7.32], [3.11, 0.9, 7.15], [0.62, 4.48, 7.15], [0.0, 3.57, 8.63], [2.49, 1.8, 8.63], [3.08, 3.58, 8.67], [0.59, 1.79, 8.67], [4.96, 0.89, 10.24], [2.48, 4.48, 10.24], [3.06, 0.91, 10.22], [0.58, 4.47, 10.22], [4.96, 3.58, 11.78], [2.48, 1.79, 11.78], [3.07, 3.58, 11.78], [0.58, 1.79, 11.78], [4.96, 0.9, 13.32], [2.48, 4.48, 13.32], [3.07, 0.9, 13.32], [0.58, 4.48, 13.32], [4.96, 3.58, 14.88], [2.48, 1.79, 14.88], [3.07, 3.58, 14.88], [0.58, 1.79, 14.88], [4.96, 0.9, 16.43], [2.48, 4.48, 16.43], [3.07, 0.9, 16.43], [0.58, 4.48, 16.43], [4.96, 3.58, 17.98], [2.48, 1.79, 17.98], [3.07, 3.58, 17.98], [0.58, 1.79, 17.98], [4.96, 0.89, 19.53], [2.48, 4.47, 19.53], [3.07, 0.89, 19.52], [0.58, 4.47, 19.53], [4.96, 3.58, 21.08], [2.48, 1.78, 21.08], [3.06, 3.57, 21.07], [0.58, 1.79, 21.09], [4.97, 0.89, 22.64], [2.47, 4.44, 22.64], [3.09, 0.83, 22.6], [0.59, 4.49, 22.63], [4.92, 3.62, 24.16], [2.54, 1.72, 24.14], [3.11, 3.44, 24.03], [0.62, 1.81, 24.18], [2.7, 4.45, 37.44], [2.67, 1.76, 37.68], [0.15, 0.43, 37.59], [0.15, 3.1, 37.59], [4.23, 1.76, 35.43], [4.27, 4.45, 35.34], [1.76, 3.11, 35.33], [1.76, 0.42, 35.33], [0.85, 4.45, 33.08], [0.85, 1.76, 33.08], [3.33, 0.42, 33.08], [3.33, 3.11, 33.08], [2.42, 1.76, 30.84], [2.41, 4.44, 30.83], [4.9, 3.11, 30.81], [4.88, 0.43, 30.82], [4.02, 4.45, 28.58], [3.99, 1.78, 28.51], [1.52, 0.41, 28.6], [1.54, 3.08, 28.56], [0.55, 1.67, 26.18], [0.6, 4.44, 26.4], [3.08, 3.14, 26.24], [3.07, 0.44, 26.31]], "largest_force_eV_per_A": 0.061}, "run_times": ["structure search with the learned potential PET-MAD and D3 (72 atoms): 132 s on 16 vCPUs (Intel Xeon).", "r²SCAN+rVV10 potentials and edges of a bulk crystal in our DFT code (4 atoms): 4 s on 16 vCPUs (AMD EPYC).", "HSE06 band edges of a bulk crystal in our DFT code (4 atoms): 8 s on 16 vCPUs (Intel Xeon).", "r²SCAN+rVV10 relaxation of a slab in our DFT code, 3 runs (24 to 72 atoms): 25 to 318 s each on 16 vCPUs (AMD EPYC, Intel Xeon).", "r²SCAN+rVV10 single point of a slab in our DFT code, 3 runs (24 to 72 atoms): 21 to 262 s each on 16 vCPUs (AMD EPYC, Intel Xeon)."]}